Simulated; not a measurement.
{"material": "amorphous Si₄₇Y₃₈Mg₁₅ oxide", "family": "silicate, aluminate and oxynitride glasses", "design": {"Al": 0, "Mg": 15, "Sr": 0, "La": 0, "Y": 38, "Sc": 0, "Ta": 0, "Ti": 0, "nitrogen": 0}, "nominal_atomic_percent": {"Si": 17.67, "Y": 14.29, "Mg": 5.64, "O": 62.41}, "method": "One small cell of this glass, which a learned potential quenched from the melt. r²SCAN in the DFT code relaxed the atoms without spin, in a cell whose volume the potential had set, and HSE06 was run on the result. A gap lies between a cell's highest filled and lowest empty levels at Γ, so tail and defect states count. The formation energy is from the elements' crystals and O₂ and N₂ molecules, with no correction. The quench is many orders of magnitude faster than any real melt's, and the glass has no hydrogen or pores, so a deposited film may be denser or lighter. This composition may crystallise or unmix when it is really melted.", "check_against_measurements": "None of these values has been checked against measurements.", "atoms_in_the_cell": {"Mg": 5, "O": 51, "Si": 14, "Y": 12}, "shows_crystalline_order": false, "formation_energy_ev_per_atom": -3.284, "r2scan_gap_ev": 4.096, "hse06_gap_ev": 5.151, "relaxation": {"converged": true, "steps": 7, "energy_change_ev": -0.093, "largest_force_left_ev_per_angstrom": 0.05}, "structure_from_the_learned_potential": {"cubic_cell_side_angstrom": 10.272, "positions_angstrom": {"Mg": [[5.482, 5.928, 8.718], [3.314, 1.306, 8.902], [4.617, 3.742, 0.497], [5.11, 0.083, 3.242], [9.152, 1.065, 8.737]], "O": [[7.293, 7.265, 7.385], [1.192, 0.342, 4.991], [1.638, 4.886, 8.22], [4.688, 1.658, 4.444], [5.86, 4.471, 5.06], [6.673, 5.912, 0.008], [0.544, 7.243, 5.373], [8.5, 1.51, 4.859], [7.298, 1.707, 8.729], [8.644, 9.696, 7.501], [5.438, 9.47, 7.169], [4.545, 10.196, 9.586], [8.531, 8.193, 1.262], [3.23, 1.012, 6.735], [10.202, 2.78, 8.954], [8.269, 6.883, 4.639], [9.734, 4.748, 4.68], [4.653, 6.038, 6.77], [2.231, 1.61, 0.264], [2.872, 7.155, 2.422], [1.889, 7.031, 9.649], [1.659, 9.291, 7.405], [9.325, 2.419, 2.634], [6.322, 9.268, 4.527], [4.43, 2.007, 1.684], [4.633, 7.714, 9.112], [4.852, 2.546, 9.127], [1.813, 2.364, 2.673], [6.94, 9.074, 9.289], [0.764, 2.954, 6.561], [5.587, 9.211, 1.66], [3.869, 5.123, 9.65], [3.036, 10.184, 2.337], [3.718, 3.486, 6.233], [6.541, 4.24, 7.852], [6.894, 1.288, 2.717], [9.034, 4.745, 0.714], [0.707, 8.98, 1.341], [5.1, 6.985, 3.651], [3.128, 8.993, 5.196], [9.539, 5.054, 7.487], [9.02, 0.474, 0.361], [6.611, 3.387, 0.914], [1.448, 4.824, 0.585], [9.434, 7.692, 8.963], [7.165, 5.311, 2.527], [5.752, 1.94, 6.749], [3.332, 5.441, 4.569], [9.146, 10.056, 2.919], [0.103, 6.826, 2.941], [4.317, 4.774, 2.25]], "Si": [[4.304, 2.01, 5.948], [5.377, 9.066, 8.722], [9.446, 9.53, 1.355], [9.817, 6.344, 4.387], [2.316, 5.434, 9.636], [8.428, 1.237, 3.255], [2.857, 1.469, 1.79], [4.398, 4.868, 5.692], [2.228, 10.049, 6.11], [7.414, 4.866, 0.957], [8.101, 8.347, 8.311], [0.347, 3.876, 7.791], [6.157, 2.727, 8.188], [3.864, 6.055, 3.118]], "Y": [[4.961, 7.942, 5.671], [0.304, 2.987, 0.885], [6.381, 0.871, 0.498], [7.032, 7.629, 2.816], [7.765, 5.341, 6.275], [7.176, 0.228, 6.08], [3.622, 8.504, 0.77], [5.89, 3.407, 3.1], [0.817, 7.285, 7.572], [1.436, 8.69, 3.534], [0.43, 2.61, 4.526], [10.196, 6.692, 0.746]]}}, "structure_relaxed_by_dft": {"cubic_cell_side_angstrom": 10.272, "positions_angstrom": {"Mg": [[5.482, 5.932, 8.732], [3.325, 1.311, 8.905], [4.612, 3.772, 0.503], [5.113, 0.093, 3.244], [9.153, 1.039, 8.746]], "O": [[7.256, 7.26, 7.405], [1.202, 0.366, 4.978], [1.613, 4.847, 8.207], [4.67, 1.648, 4.453], [5.844, 4.475, 5.064], [6.641, 5.903, 0.035], [0.558, 7.256, 5.353], [8.517, 1.49, 4.854], [7.309, 1.705, 8.698], [8.631, 9.68, 7.508], [5.452, 9.454, 7.186], [4.564, 10.199, 9.593], [8.524, 8.197, 1.249], [3.233, 1.015, 6.741], [10.173, 2.776, 8.956], [8.281, 6.876, 4.648], [9.782, 4.758, 4.657], [4.633, 6.041, 6.787], [2.244, 1.602, 0.256], [2.904, 7.161, 2.437], [1.861, 6.994, 9.609], [1.648, 9.316, 7.404], [9.337, 2.424, 2.64], [6.328, 9.275, 4.535], [4.445, 2.008, 1.678], [4.636, 7.72, 9.149], [4.882, 2.526, 9.17], [1.83, 2.378, 2.663], [6.94, 9.069, 9.313], [0.725, 2.925, 6.558], [5.579, 9.206, 1.679], [3.853, 5.106, 9.625], [3.036, 10.2, 2.338], [3.696, 3.494, 6.229], [6.528, 4.245, 7.872], [6.917, 1.26, 2.712], [9.027, 4.757, 0.687], [0.709, 8.991, 1.312], [5.135, 6.963, 3.665], [3.109, 9.001, 5.196], [9.516, 5.044, 7.473], [9.013, 0.487, 0.374], [6.627, 3.371, 0.9], [1.458, 4.806, 0.584], [9.418, 7.667, 8.952], [7.191, 5.269, 2.529], [5.743, 1.954, 6.746], [3.321, 5.464, 4.584], [9.187, 10.054, 2.918], [0.08, 6.853, 2.924], [4.338, 4.772, 2.267]], "Si": [[4.295, 2.019, 5.951], [5.387, 9.06, 8.743], [9.445, 9.523, 1.346], [9.828, 6.351, 4.375], [2.299, 5.404, 9.61], [8.452, 1.229, 3.249], [2.866, 1.48, 1.785], [4.389, 4.875, 5.703], [2.216, 10.065, 6.102], [7.414, 4.856, 0.952], [8.082, 8.338, 8.319], [0.314, 3.86, 7.779], [6.158, 2.729, 8.188], [3.885, 6.052, 3.139]], "Y": [[4.943, 7.952, 5.664], [0.282, 2.991, 0.869], [6.369, 0.936, 0.482], [7.048, 7.607, 2.819], [7.75, 5.356, 6.283], [7.175, 0.237, 6.086], [3.655, 8.53, 0.807], [5.926, 3.415, 3.112], [0.811, 7.281, 7.557], [1.408, 8.703, 3.527], [0.455, 2.649, 4.504], [10.204, 6.687, 0.727]]}}, "run_times": ["a learned potential's quench at 7 K/ps in LAMMPS, 4 melts to a run, 4 runs (399 to 402 atoms): 3,984 to 4,621 s each on 4 vCPUs (AMD EPYC).", "a learned potential's quench of 6 small cells in LAMMPS (80 atoms): 334 s on 4 vCPUs (AMD EPYC).", "r²SCAN relaxation, 6 runs (77 to 82 atoms): 17 to 51 s each on 16 vCPUs (AMD EPYC, Intel Xeon).", "r²SCAN single point, 6 runs (77 to 82 atoms): 5 to 11 s each on 16 vCPUs (AMD EPYC, Intel Xeon).", "HSE06 single point, 6 runs (77 to 82 atoms): 15 to 22 s each on 16 vCPUs (AMD EPYC, Intel Xeon)."]}